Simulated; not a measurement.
{"formula": "TiNb2B6", "space_group": "P6/mmm", "property": "Bader charges", "method": {"name": "r²SCAN, with Bader's analysis of the density", "program": "our DFT code", "known_error": "In our tests on over 100 crystals, our DFT code's and VASP's mean charges of an element differed by 0.01 e in the median, and by about 0.3 e at most, in perchlorates, where our DFT code's match a calculation with all the electrons."}, "notes": ["A Bader charge is not an oxidation state: in a salt it's usually smaller, and in an alloy it also counts how the atoms share the space.", "Our own script averages the atoms' charges, and gives any maximum of the density on a bond between two like atoms of a non-metal or metalloid to those atoms.", "Electrons between the atoms, as in an electride, count as an atom's unless the density has a maximum there."], "structure": {"cell": {"a": 5.338, "c": 3.281}, "sites": [["Ti", "1a", 0, 0, 0], ["Nb", "2c", "1/3", "2/3", 0], ["B", "6k", 0.3302, 0, 0.5]], "relaxed_in": "r²SCAN", "starting_structure": "a guess, made by putting other elements into a known structure and scaling its cell"}, "values": {"mean_charges_e": {"Ti": 1.51, "Nb": 1.42, "B": -0.73}, "mean_basin_volumes_Å3": {"Ti": 8.4, "Nb": 11.3, "B": 8.3}}, "ground_state": {"method": "r²SCAN", "program": "our DFT code", "energy_above_hull_meV_per_atom": 0, "magnetic_order": "none"}, "run_times": {"this_property": ["Our DFT code, r²SCAN single point with Bader charges (9 atoms, 1,215 k-points): 16 s on 4 vCPUs (AMD EPYC)."]}}